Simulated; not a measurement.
{"material": "P4₂/mnm MgF₂(110) on Ibam Ba₂ZnBi₂(110)", "family": "junctions of semiconductors and insulators", "design": {"substrate": "Ba2ZnBi2", "film": "MgF2", "fit": 1}, "method": "One abrupt interface between two stoichiometric slabs in vacuum, at 0 K, with the film strained to the substrate. Indices are on the axes of each space group's standard setting. Each crystal was relaxed beforehand in r²SCAN+rVV10 in VASP. The learned potential PET-MAD ranked its faces and endings, and with D3 chose the arrangement, and but for magnetic metals and some other magnets set the film's thinning and inner displacements and each slab's far face, which DFT holds as they are. r²SCAN+rVV10 in our DFT code (PAW, 480 eV, dipole correction) relaxed up to 6 Å on each side of the interface, and the same atoms of each slab alone, for up to three pairs of endings. The values are those of the pair with the highest work of separation less the cost of its two cuts, which is the potential's less what the bare slabs gain in DFT. Band edges are those of the unstrained bulk crystals in HSE06, plus any spin–orbit shift from r²SCAN in VASP, lined up by the atoms' potentials in each slab's middle, and followed to the interface along any field there.", "check_against_measurements": {"summary": "The valence offsets were compared with published measurements on 103 pairs, whatever face was measured, and the conduction offsets on 40, many of them derived from measured gaps. They were 0.91 and 0.93 eV off (root mean square). Half of the valence offsets were within 0.38 eV, but 19 missed by over 1 eV, and the worst by 3.9 eV. Sorted afterwards, those with a face that is said to be made neutral by a partly filled plane, or with a warning of a field, did no better than predicting no change, and those with a gap of over 6 eV were about 1.2 eV off. The work and the dipole are unchecked. About a fifth of the library was added after this comparison: most of its magnets, ordered alloys and semimetals, every crystal of over 24 atoms, and those with Pr, Nd or a noble gas.", "properties": {"valence offset": {"bar": "missed, with a mean error in a change of 0.92 eV, against a bar of 0.35 and 1.76 for predicting no change", "least_change_taken_as_resolved": "0.95 eV"}, "conduction offset": {"bar": "missed, with a mean error in a change of 0.70 eV, against a bar of 0.35 and 1.42 for predicting no change", "least_change_taken_as_resolved": "0.95 eV"}}}, "known_limit": "Our DFT code often warns that a k-mesh, which is shifted off Γ, lacks the crystal's symmetry. For 107 bulk crystals with that warning, the HSE06 gaps were within 0.1 eV of VASP's. Its effect on the slabs is untested.", "warnings": ["Spin–orbit coupling may close or invert Ba₂ZnBi₂'s gap, which these edges don't allow for, so they may be out by a few tenths of an eV.", "Nothing tests how far the two crystals would react in time, or whether this interface could be grown. Other faces, endings or oxygen contents can give very different values."], "substrate": {"formula": "Ba2ZnBi2", "space_group": "Ibam", "lattice_lengths_A": [7.304, 14.387, 7.094], "face": "(110)", "cells_in_the_ending": 1, "outer_planes_before_relaxing": "Ba, Bi at 0.7 Å, Ba at 1.8 Å, Bi at 2.2 Å", "on_the_relaxed_bare_face": "each element's outermost atom lies at a depth of 0.0 Å for Ba, 0.5 Å for Bi and 2.6 Å for Zn", "hse06_gap_eV": 0.03, "r2scan_rvv10_gap_without_spin_orbit_coupling_eV": 0.37, "spin_orbit_coupling_included": true, "bare_ionisation_energy_eV": 2.17, "bare_electron_affinity_eV": 2.14}, "film": {"formula": "MgF2", "space_group": "P4_2/mnm", "lattice_lengths_A": [4.586, 4.586, 3.027], "face": "(110)", "cells_in_the_ending": 1, "outer_planes_before_relaxing": "F, Mg₂F₂ at 1.3 Å, F at 2.6 Å", "on_the_relaxed_bare_face": "each element's outermost atom lies at a depth of 0.0 Å for F and 1.2 Å for Mg", "note": "The lattice lengths are the unstrained crystal's, and the bare levels the strained film's.", "hse06_gap_eV": 9.63, "r2scan_rvv10_gap_without_spin_orbit_coupling_eV": 8.14, "spin_orbit_coupling_included": false, "bare_ionisation_energy_eV": 11.6, "bare_electron_affinity_eV": 1.97}, "fit": "3 cells of MgF₂(110) on 1 of Ba₂ZnBi₂(110), with [1-1-1] along [001], in 57.2 Å² and 148 atoms; the film is strained by +0.2% and −3.1% in the plane and +1.1% along its normal", "values": {"valence_offset_eV": -8.36, "conduction_offset_eV": 1.24, "work_of_separation_J_per_m2": 0.57, "shortest_distance_across_A": 2.57, "interface_dipole_eV": 1.06, "alignment": "straddling (type I), with the lower conduction edge in Ba₂ZnBi₂ and the higher valence edge in Ba₂ZnBi₂"}, "standard_errors": {}, "definitions": {"valence_offset_eV": "The film's valence edge less the substrate's.", "conduction_offset_eV": "The film's conduction edge less the substrate's.", "work_of_separation_J_per_m2": "The energy to part the interface into two relaxed slabs, with the film still strained.", "shortest_distance_across_A": "The shortest distance between an atom of the substrate and one of the film.", "interface_dipole_eV": "How far joining raises the film's levels against the substrate's, from where a common vacuum level puts them."}, "search": ["the learned potential PET-MAD, with D3's dispersion, relaxed 32 placings, and has a work of separation of 0.71 J/m² for this one", "Ba₂ZnBi₂ ends, before relaxing and in one cell of its face, in Ba, Bi at 0.7 Å, Ba at 1.8 Å, Bi at 2.2 Å", "MgF₂ ends, before relaxing and in one cell of its face, in F, Mg₂F₂ at 1.3 Å, F at 2.6 Å"], "other_endings": [], "bonding": "shortest distance across 2.57 Å (F–Ba, the film's atom first); contacts within 1.17 times their covalent radii and 0.7 Å of both atoms' shortest: F–Ba 5.2 per nm² at 2.57–2.97 Å, Mg–Bi 1.7 per nm² at 3.22 Å", "structure": {"cell_A": [[7.094, 0.0, 0.0], [-3.547, 8.067, 0.0], [0.0, 0.0, 60.48]], "symbols": "Ba Bi Ba Bi Zn Zn Bi Ba Bi Ba Ba Bi Ba Bi Zn Zn Bi Ba Bi Ba Ba Bi Ba Bi Zn Zn Bi Ba Bi Ba Ba Bi Ba Bi Zn Zn Bi Ba Bi Ba F Mg Mg F F F F Mg Mg F F F F Mg Mg F F F F Mg Mg F F F F Mg Mg F F F F Mg Mg F F F F Mg Mg F F F F Mg Mg F F F F Mg Mg F F F F Mg Mg F F F F Mg Mg F F F F Mg Mg F F F F Mg Mg F F F F Mg Mg F F F F Mg Mg F F F F Mg Mg F F F F Mg Mg F F F F Mg Mg F F F", "substrate_atoms": 40, "positions_from_the_learned_potential_A": [[3.54, 1.13, 7.46], [-0.0, 1.1, 7.92], [-0.0, 4.51, 9.08], [3.54, 3.93, 9.38], [5.38, 1.84, 10.07], [1.71, 1.85, 10.07], [-0.0, 7.77, 10.66], [3.54, 7.16, 11.01], [-0.0, 2.59, 12.17], [3.55, 2.62, 12.84], [-0.0, 5.84, 13.77], [3.55, 5.86, 14.46], [0.0, 1.25, 15.54], [3.55, 0.68, 15.93], [1.77, 6.61, 16.56], [-1.77, 6.61, 16.56], [0.0, 4.47, 17.19], [3.55, 3.91, 17.59], [3.55, 7.37, 18.66], [0.0, 7.38, 19.35], [-0.0, 2.54, 20.28], [3.55, 2.55, 20.98], [3.55, 6.01, 22.05], [-0.0, 5.44, 22.45], [1.77, 3.31, 23.07], [5.32, 3.31, 23.07], [0.0, 1.17, 23.7], [3.55, 0.6, 24.1], [3.55, 4.06, 25.17], [0.0, 4.07, 25.86], [3.55, 7.3, 26.8], [-0.0, 7.3, 27.45], [3.57, 2.71, 28.65], [0.04, 2.15, 28.88], [-1.69, 7.96, 29.54], [1.68, 7.94, 29.54], [3.55, 5.9, 30.25], [-0.11, 5.35, 31.15], [3.61, 0.78, 31.69], [-0.01, 0.79, 32.02], [3.06, 3.78, 53.02], [-1.08, 5.12, 51.57], [2.47, 5.12, 51.84], [4.3, 5.96, 51.8], [-0.54, 6.97, 51.8], [3.06, 3.78, 50.42], [-1.08, 5.12, 49.67], [3.06, 3.77, 48.44], [-1.67, 6.46, 48.35], [0.1, 7.28, 48.4], [3.65, 5.65, 48.39], [-1.08, 5.12, 47.08], [3.06, 3.77, 46.41], [-1.08, 5.12, 45.11], [2.47, 5.12, 45.11], [4.24, 5.94, 45.11], [-0.49, 6.99, 45.11], [3.06, 3.78, 43.8], [-1.08, 5.12, 43.13], [3.06, 3.77, 41.83], [-1.67, 6.46, 41.83], [0.11, 7.28, 41.83], [3.65, 5.64, 41.83], [-1.08, 5.12, 40.53], [3.06, 3.77, 39.86], [-1.08, 5.12, 38.55], [2.47, 5.12, 38.64], [4.25, 5.93, 38.54], [-0.48, 6.99, 38.48], [3.08, 3.81, 37.28], [-1.15, 5.09, 36.49], [3.06, 3.77, 35.4], [-1.68, 6.43, 35.14], [0.13, 7.23, 35.22], [3.58, 5.61, 35.02], [-0.99, 5.13, 33.84], [1.88, 6.46, 53.02], [-2.26, 7.81, 51.57], [1.29, 7.81, 51.84], [6.66, 0.58, 51.8], [1.83, 1.59, 51.8], [1.88, 6.47, 50.42], [-2.26, 7.81, 49.67], [1.88, 6.46, 48.44], [0.69, 1.08, 48.35], [2.47, 1.9, 48.4], [6.02, 0.27, 48.39], [-2.26, 7.81, 47.08], [1.87, 6.46, 46.41], [-2.26, 7.81, 45.11], [1.29, 7.81, 45.11], [6.61, 0.56, 45.11], [1.87, 1.61, 45.11], [1.88, 6.46, 43.8], [-2.26, 7.81, 43.13], [1.88, 6.46, 41.83], [0.69, 1.08, 41.83], [2.47, 1.91, 41.83], [6.01, 0.26, 41.83], [-2.26, 7.81, 40.53], [1.87, 6.46, 39.86], [-2.26, 7.8, 38.57], [1.28, 7.82, 38.58], [6.61, 0.56, 38.52], [1.88, 1.61, 38.47], [1.92, 6.46, 37.29], [-2.32, 7.73, 36.57], [1.87, 6.45, 35.42], [0.68, 1.09, 35.37], [2.45, 1.94, 35.28], [5.96, 0.23, 35.08], [-2.31, 7.86, 34.05], [4.24, 1.09, 53.02], [0.1, 2.43, 51.57], [3.65, 2.43, 51.84], [5.48, 3.27, 51.8], [0.64, 4.28, 51.8], [4.24, 1.09, 50.42], [0.1, 2.43, 49.67], [4.24, 1.08, 48.44], [-0.49, 3.77, 48.35], [1.28, 4.59, 48.4], [4.83, 2.96, 48.39], [0.11, 2.43, 47.08], [4.24, 1.08, 46.41], [0.1, 2.43, 45.11], [3.65, 2.43, 45.11], [5.43, 3.25, 45.11], [0.69, 4.3, 45.11], [4.24, 1.09, 43.8], [0.1, 2.43, 43.13], [4.24, 1.08, 41.83], [-0.49, 3.77, 41.83], [1.29, 4.6, 41.83], [4.83, 2.95, 41.83], [0.11, 2.43, 40.53], [4.24, 1.08, 39.86], [0.1, 2.44, 38.58], [3.66, 2.42, 38.57], [5.42, 3.25, 38.53], [0.69, 4.31, 38.49], [4.26, 1.09, 37.17], [0.03, 2.46, 36.57], [4.17, 1.05, 35.14], [-0.52, 3.78, 35.18], [1.32, 4.6, 35.17], [4.76, 2.94, 35.04], [0.16, 2.43, 34.0]], "relaxed_positions_A": [[3.54, 1.13, 7.46], [-0.0, 1.1, 7.92], [-0.0, 4.51, 9.08], [3.54, 3.93, 9.38], [5.38, 1.84, 10.07], [1.71, 1.85, 10.07], [-0.0, 7.77, 10.66], [3.54, 7.16, 11.01], [-0.0, 2.59, 12.17], [3.55, 2.62, 12.84], [0.0, 5.84, 13.77], [3.55, 5.86, 14.46], [0.0, 1.25, 15.54], [3.55, 0.68, 15.93], [1.77, 6.61, 16.56], [-1.77, 6.61, 16.56], [0.0, 4.47, 17.19], [3.55, 3.91, 17.59], [3.55, 7.37, 18.66], [0.0, 7.38, 19.35], [0.0, 2.54, 20.28], [3.55, 2.55, 20.98], [3.55, 6.01, 22.05], [0.0, 5.44, 22.45], [1.77, 3.31, 23.07], [5.32, 3.31, 23.07], [0.0, 1.17, 23.7], [3.55, 0.6, 24.1], [3.55, 4.06, 25.17], [0.0, 4.07, 25.86], [3.55, 7.3, 26.8], [-0.01, 7.27, 27.51], [3.55, 2.72, 28.62], [0.03, 2.16, 28.89], [-1.75, 7.97, 29.54], [1.72, 7.99, 29.55], [3.5, 5.9, 30.27], [-0.12, 5.36, 31.0], [3.64, 0.82, 31.71], [-0.0, 0.81, 32.02], [3.06, 3.78, 53.01], [-1.08, 5.13, 51.56], [2.47, 5.13, 51.83], [4.3, 5.97, 51.78], [-0.54, 6.97, 51.78], [3.07, 3.78, 50.41], [-1.08, 5.12, 49.65], [3.06, 3.78, 48.42], [-1.67, 6.47, 48.34], [0.1, 7.29, 48.39], [3.65, 5.65, 48.38], [-1.07, 5.13, 47.07], [3.06, 3.78, 46.4], [-1.08, 5.13, 45.09], [2.47, 5.13, 45.09], [4.25, 5.95, 45.09], [-0.49, 6.99, 45.09], [3.07, 3.78, 43.79], [-1.08, 5.12, 43.12], [3.06, 3.78, 41.82], [-1.67, 6.47, 41.82], [0.11, 7.29, 41.82], [3.65, 5.65, 41.82], [-1.07, 5.13, 40.51], [3.06, 3.78, 39.84], [-1.08, 5.13, 38.5], [2.48, 5.13, 38.58], [4.25, 5.94, 38.57], [-0.48, 6.99, 38.51], [3.09, 3.82, 37.25], [-1.13, 5.1, 36.49], [3.07, 3.77, 35.33], [-1.66, 6.44, 35.11], [0.12, 7.26, 35.26], [3.61, 5.62, 35.08], [-0.97, 5.14, 33.84], [1.88, 6.47, 53.01], [-2.26, 7.81, 51.56], [1.29, 7.82, 51.83], [6.66, 0.59, 51.78], [1.83, 1.6, 51.78], [1.88, 6.47, 50.41], [-2.26, 7.81, 49.65], [1.88, 6.47, 48.42], [0.7, 1.09, 48.34], [2.47, 1.91, 48.39], [6.02, 0.27, 48.38], [-2.25, 7.82, 47.07], [1.88, 6.47, 46.4], [-2.26, 7.81, 45.09], [1.29, 7.81, 45.09], [6.61, 0.57, 45.09], [1.88, 1.61, 45.09], [1.88, 6.47, 43.79], [-2.26, 7.81, 43.12], [1.88, 6.47, 41.82], [0.7, 1.09, 41.82], [2.47, 1.91, 41.82], [6.02, 0.27, 41.82], [-2.25, 7.82, 40.51], [1.88, 6.47, 39.84], [-2.25, 7.81, 38.54], [1.29, 7.84, 38.51], [6.62, 0.57, 38.54], [1.88, 1.62, 38.5], [1.93, 6.47, 37.25], [-2.31, 7.74, 36.57], [1.88, 6.48, 35.34], [0.69, 1.1, 35.36], [2.47, 1.93, 35.29], [5.97, 0.27, 35.07], [-2.3, 7.87, 34.05], [4.24, 1.09, 53.01], [0.11, 2.44, 51.56], [3.65, 2.44, 51.83], [5.48, 3.28, 51.78], [0.65, 4.29, 51.78], [4.25, 1.09, 50.41], [0.11, 2.44, 49.65], [4.24, 1.09, 48.42], [-0.49, 3.78, 48.34], [1.29, 4.6, 48.39], [4.84, 2.96, 48.38], [0.11, 2.44, 47.07], [4.24, 1.09, 46.4], [0.11, 2.44, 45.09], [3.65, 2.44, 45.09], [5.43, 3.26, 45.09], [0.7, 4.3, 45.09], [4.25, 1.09, 43.79], [0.1, 2.43, 43.12], [4.24, 1.09, 41.82], [-0.48, 3.78, 41.82], [1.29, 4.6, 41.82], [4.83, 2.96, 41.82], [0.11, 2.44, 40.51], [4.24, 1.09, 39.84], [0.1, 2.44, 38.54], [3.67, 2.42, 38.51], [5.43, 3.26, 38.56], [0.7, 4.32, 38.51], [4.27, 1.1, 37.17], [0.05, 2.48, 36.57], [4.16, 1.05, 34.87], [-0.51, 3.79, 35.15], [1.33, 4.61, 35.16], [4.78, 2.94, 35.03], [0.19, 2.43, 34.01]], "largest_force_eV_per_A": 0.052}, "run_times": ["structure search with the learned potential PET-MAD and D3 (148 atoms): 201 s on 16 vCPUs (AMD EPYC).", "r²SCAN+rVV10 potentials and edges of a bulk crystal in our DFT code, 2 runs (6 to 10 atoms): 3 to 13 s each on 16 vCPUs (AMD EPYC).", "HSE06 band edges of a bulk crystal in our DFT code, 2 runs (6 to 10 atoms): 5 to 21 s each on 16 vCPUs (AMD EPYC, Intel Xeon).", "r²SCAN+rVV10 relaxation of a slab in our DFT code, 3 runs (40 to 148 atoms): 42 to 776 s each on 16 vCPUs (AMD EPYC).", "r²SCAN+rVV10 single point of a slab in our DFT code, 3 runs (40 to 148 atoms): 37 to 286 s each on 16 vCPUs (AMD EPYC)."]}